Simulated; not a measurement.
{"formula": "La2Ni9In", "space_group": "Cmmm", "property": "magnetic ordering temperature, exchange couplings and magnons", "method": {"name": "r²SCAN linear response, with a classical Monte Carlo", "program": "The DFT code and UppASD 6.0.2"}, "notes": ["The spins are turned slightly, with all the electrons free to relax, and the energy is mapped on E = −Σ J e·e over pairs of unit vectors, so a positive J favours parallel spins.", "The Curie–Weiss temperature is much rougher than an ordering temperature, and can have the wrong sign where couplings compete.", "A coupling's neighbours are the number of such pairs that an atom of its first site has, on average.", "An element's sites are numbered as they come in the structure."], "caution": "Some of these results are doubtful; see the notes after them.", "structure": {"cell": {"a": 4.968, "b": 8.901, "c": 8.092}, "sites": [["La", "4k", 0, 0, 0.2277], ["Ni", "2b", 0.5, 0, 0], ["Ni", "4e", 0.25, 0.25, 0], ["Ni", "4f", 0.25, 0.25, 0.5], ["Ni", "8n", 0, 0.3168, 0.2443], ["In", "2c", 0.5, 0, 0.5]], "relaxed_in": "r²SCAN", "starting_structure": "a guess, made by putting other elements into another crystal's structure, and relaxing or resizing it with learned potentials"}, "values": {"curie_temperature_K": 136, "mean_field_temperature_K": 191, "curie_weiss_temperature_K": 190, "model_keeps_the_order": true, "magnon_bandwidth_meV": 221, "mean_spins_with_what_they_induce_μB": {"Ni1": 0.72, "Ni2": 0.59}, "chief_couplings": [{"pair": "Ni2–Ni2", "distance_Å": 2.48, "neighbours": 2, "J_meV": 8.1}, {"pair": "Ni2–Ni2", "distance_Å": 4.45, "neighbours": 2, "J_meV": 0.6}, {"pair": "Ni2–Ni2", "distance_Å": 4.97, "neighbours": 2, "J_meV": 0.8}, {"pair": "Ni1–Ni2", "distance_Å": 2.55, "neighbours": 4, "J_meV": 9.3}, {"pair": "Ni1–Ni2", "distance_Å": 4.34, "neighbours": 4, "J_meV": 1.6}, {"pair": "Ni1–Ni2", "distance_Å": 9.18, "neighbours": 8, "J_meV": 0.25}, {"pair": "Ni1–Ni1", "distance_Å": 4.97, "neighbours": 2, "J_meV": 1.5}, {"pair": "Ni1–Ni1", "distance_Å": 8.09, "neighbours": 2, "J_meV": -0.6}]}, "ground_state": {"method": "r²SCAN", "program": "dft", "energy_above_hull_meV_per_atom": 26, "magnetic_order": "ferromagnetic"}, "notes_on_the_results": {"notes": ["In this calculation it is a metal. The moments on La (0.11 μB), Ni3 (0.17 μB) and Ni4 (0.18 μB) count as induced, and not as spins. Induced moments are by Hirshfeld's partitioning.", "All of one atom's couplings add up to: Ni1 +52.8, Ni2 +47.6 meV. The model fades them out between 12 and 24 Å, and each sum is of the faded ones, though the chief couplings are given whole.", "In the model this order is stable against every small turn, so no spiral, canting or other order lies lower.", "Moments this small change their size as they turn, which the model leaves out, so the temperatures may be wrong by a factor of two or more.", "The magnons are from linear spin-wave theory without anisotropy, and the stiffness D of ħω = Dq² is 450 meV Å², the geometric mean of three principal values that run from 230 to 840. That is an exchange stiffness A of 1.9 pJ/m. But the long waves depend too much on distant couplings for that to be given as a value. The higher magnons would be broadened by the electrons' spin flips. The model holds these small moments at a fixed size, so its magnons may be far off.", "The response is on a k-mesh of 600 points, with a smearing of 0.1 eV.", "A metal's distant couplings converge slowly. In our test on 142 metals of up to 16 atoms, by the force theorem, a k-mesh 1.5 times as fine, with the couplings faded out by 36 Å, changed the mean-field temperature by a median 1%. It changed those stiffnesses and magnon speeds that we would give as values by a median 3%, and one in ten by over 14%, and it reversed the order's stability against small turns in 9 of the metals.", "The remaining notes are on the crystal's structure and ground state.", "DFT often gives a metal weak moments that the real one lacks, so this one's may not be real."]}, "run_times": {"this_property": ["r²SCAN single point (12 atoms, 108 k-points, spin-polarised, light settings): 11 s on 4 vCPUs (AMD EPYC).", "r²SCAN single point with exchange couplings (12 atoms, 600 k-points, spin-polarised): 6.0 min on 16 vCPUs (Intel Xeon).", "UppASD, classical Heisenberg Monte Carlo temperature scan with the model's ground state and spin waves (3 spins and 1,420 couplings per cell, supercells of some thousands of spins): 7.3 min on 2 vCPUs (AMD EPYC).", "Together these used 1.9 vCPU-hours."]}}